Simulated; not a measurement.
{"reaction": "ZnCl2 + CH3 → ZnCl + CH3Cl", "what": "Abstraction in the gas: CH3 takes Cl from Zn.", "about": "One reaction of two uncharged molecules in the gas. The first is a precursor for atomic layer or chemical vapour deposition, a fragment of one or the product of its earlier exchanges, and the other a co-reactant, etchant, by-product or radical that it may meet. Such reactions run where doses overlap, and are only analogues of those on a surface. The reaction was listed by rule, so the same pair may react faster in another way, and its molecules may never have been made. Each is taken as a monomer, though some, such as BH3 and many of Al's, dimerise. Formulas show which atoms are joined, and no multiple bonds.", "method": {"program": "PySCF 2.15.1, in Gaussian basis sets with density fitting. Elements beyond Kr have scalar-relativistic core potentials, and lighter ones no relativity.", "search": "The learned potential OrbMol-v2 searched each molecule's shapes, conformers and spins. It sought the path from random guesses with the bonds half made, and by drawing the free molecules together, and followed each saddle down on both sides. Isomers of one complex are taken to interconvert freely.", "structures": "The lowest few forms of each molecule and the lowest path's saddles were relaxed in ωB97X-D3(BJ), in def2-TZVP with def2-SVP on C and H. So were that path's intermediates, and the reactants' complex and the deepest one where the potential binds them by over 34 kJ/mol, in one whole spin. That functional also gave the harmonic vibrations (by finite differences), the dipoles, the Mayer bond orders and the Hirshfeld charges, whose free atoms are spherical, spin-restricted Hartree–Fock ones.", "energies": "Single points on those structures in def2-TZVPD, with no counterpoise correction. ωB97M-V is the main method, and each molecule has the spin that is lowest in it. Open shells are unrestricted, and so is a singlet saddle, pair's complex or molecule with a partly filled d shell, where ωB97X-D3(BJ) finds that lower. Those states were tested for stability only in that functional, from which the others start. The d⁰ molecules of Cr, Ru and Os were tested too, unless a doubt says otherwise, but are taken as open shells only where all four functionals prefer that by 8 kJ/mol or more, since exact exchange favours it. Other singlet molecules are restricted and untested. r²SCAN has no exact exchange, and usually puts barriers too low. Spin–orbit coupling is left out, but for the levels of free O, OH and halogen atoms, which are from separate first-order PBE0 runs in our DFT code.", "CCSD(T)": "On restricted Hartree–Fock orbitals with a frozen core, in def2-TZVPP, plus MP2's change on going to def2-QZVPP. It isn't extrapolated to a complete basis. Transition metals' outer s and p shells, and the d shells of Ga to Br and In to I, are correlated in these valence bases with no counterpoise correction, which overbinds their saddles and complexes (by up to 26 kJ/mol, or 39%, in a few tests in MP2).", "thermal_terms": "Ideal gases at 1 bar, of rigid rotors with unscaled harmonic vibrations, each in one conformer. The entropy of modes under about 100 cm⁻¹ is damped by Grimme's formula. All the methods share these terms.", "rates": "Transition-state theory from the free reactants over each saddle, with Eckart's tunnelling. That is in series with their meeting, as hard spheres 5 Å across, and with the products' parting, by detailed balance with such a meeting (or for a single product, with its falling apart at kT/h). They're forward rates, in the limit of high pressure, with any complex in a steady state. An error of 10 kJ/mol changes one eightfold at 300 °C. The shared entropies' error can be tenfold too, and isn't in the spread."}, "known_errors": ["Against measurements on small molecules, ωB97M-V missed three of our five marks. Its reaction enthalpies are off by 7 kJ/mol on average (8%) in 27 cases with no transition metal, which passed, and by 20 (24%) in 14 with one, which missed. Its 16 rates of abstraction are off threefold on average, which passed. Its 12 other rates are off twentyfold, and their changes between like cases by 106%, which missed. The worst are its only two of transition metals: Ti(NMe2)4 with NH3 is ten million times too slow, for no known reason, and Fe(CO)4 with H2, which changes spin, 20,000 times too fast. Its 20 activation energies are off by 7 kJ/mol (42%), which missed. In that order CCSD(T), which lacks that Ti case, is off by 6%, 16%, elevenfold, eightfold and 21%. Four more cases have no calculated rate. Nearly all the rates are of silanes and germanes, and none is of Mo, W, Ru, Rh or Ir, nor of an exchange between centres, a silylation, an addition to an oxo or a transfer of O.", "In 47 random cases with a rate, most of them small, a separate search from other random starts gave one over ten times higher in 1 (2%), by 300,000 times, and over ten times lower in 2.", "DFT refines only the potential's lowest saddle for a stage, unless that fails. "], "molecules": {"ZnCl2": {"spin": "singlet", "reacting_bonds": ["Zn–Cl 2.08 Å, order 1.10"], "charges_e": ["Zn +0.56"], "dipole_D": 0.03, "symmetry_number": 2}, "CH3": {"spin": "doublet", "dipole_D": 0.0, "symmetry_number": 6}, "ZnCl": {"spin": "doublet", "charges_e": ["Zn +0.33"], "dipole_D": 2.84, "symmetry_number": 1}, "CH3Cl": {"spin": "singlet", "reacting_bonds": ["C–Cl 1.77 Å, order 0.97"], "charges_e": ["C -0.08"], "dipole_D": 1.95, "symmetry_number": 3}}, "reaction_enthalpy_at_298_K_kJ_mol": {"ωB97M-V": 73.1, "PW6B95-D3(BJ)": 66.3, "PBE0-D3(BJ)": 67.9, "r²SCAN-D4": 86.5, "CCSD(T)": 93.0, "range": "26.7 kJ/mol, 35% of their mean size", "signs": "agree"}, "of_which_zero_point_kJ_mol": 17.7, "reaction_entropy_at_298_K_J_mol_K": 8.8, "ωB97M-V_reaction_free_energy_at_1_bar_kJ_mol": {"100 °C": 69.7, "200 °C": 69.0, "300 °C": 68.6, "400 °C": 68.3}, "paths": [{"whole_spin": "doublet", "tries": 276, "path": "The lowest found. A lower one may exist.", "stages": [{"saddle_between": "the reactants' complex and the products' complex, by descents in DFT", "imaginary_mode_cm-1": "478i", "enthalpy_over_the_free_reactants_at_298_K_kJ_mol": {"ωB97M-V": 100.7, "PW6B95-D3(BJ)": 79.2, "PBE0-D3(BJ)": 78.9, "r²SCAN-D4": 83.5, "CCSD(T)": 106.0, "range": "27.1 kJ/mol, 30% of their mean size", "signs": "agree"}, "of_which_zero_point_kJ_mol": 12.2, "entropy_at_298_K_J_mol_K": -99.7, "parting": ["Zn–Cl 2.35 Å, order 0.68"], "forming": ["C–Cl 2.02 Å, order 0.57"], "other_bonds_between_the_two": ["Zn–C 4.37 Å, order 0.15"], "charge_on_the_first_reactants_atoms_e": -0.08, "spin_on_them": 0.61, "structure_Å": "Zn 0.00 0.00 0.00; Cl -1.29 -1.63 0.50; Cl 1.29 1.92 -0.40; C 2.31 3.66 -0.63; H 2.15 4.20 0.31; H 3.34 3.34 -0.80; H 1.84 4.13 -1.50"}], "lowest_complexes_found": [{"what": "the reactants' complex", "enthalpy_over_the_free_reactants_at_298_K_kJ_mol": {"ωB97M-V": -26.1, "PW6B95-D3(BJ)": -29.5, "PBE0-D3(BJ)": -30.0, "r²SCAN-D4": -33.9, "range": "7.8 kJ/mol, 26% of their mean size", "signs": "agree"}, "entropy_at_298_K_J_mol_K": -89.8, "parting": ["Zn–Cl 2.11 Å, order 1.04"], "forming": ["C–Cl 3.45 Å, order 0.00"], "other_bonds_between_the_two": ["Zn–C 2.42 Å, order 0.33"], "charge_on_the_first_reactants_atoms_e": -0.12, "spin_on_them": 0.21}]}], "rates": {"°C": [100, 200, 300, 400], "log10_rate_constant_cm3_per_molecule_and_s": {"ωB97M-V": [-25.7, -22.7, -20.7, -19.3], "PW6B95-D3(BJ)": [-22.7, -20.3, -18.8, -17.6], "PBE0-D3(BJ)": [-22.7, -20.3, -18.7, -17.6], "r²SCAN-D4": [-23.4, -20.8, -19.2, -18.0], "CCSD(T)": [-26.5, -23.3, -21.2, -19.7], "range": [3.8, 3.0, 2.5, 2.1]}, "ωB97M-V_log10_chance_per_collision": [-16.5, -13.5, -11.6, -10.2], "ωB97M-V_limited_at_300_°C_by": "a saddle", "ωB97M-V_tunnelling_factor_at_the_highest_saddle": [1.2, 1.1, 1.1, 1.0]}, "run_times": ["search over shapes, conformers and spins, with the learned potential OrbMol-v2, 4 runs (2 to 5 atoms): 11 to 14 s each on 4 vCPUs (AMD EPYC, Intel Xeon).", "ωB97X-D3(BJ) relaxations and vibrations, and single points in four functionals, in PySCF, 4 runs (2 to 5 atoms): 17 to 63 s each on 4 vCPUs (AMD EPYC, Intel Xeon).", "search for a reaction's path, with the learned potential OrbMol-v2, 2 runs (7 atoms): 127 to 140 s each on 16 vCPUs (AMD EPYC, Intel Xeon).", "ωB97X-D3(BJ) saddle search and vibrations, and single points in four functionals, in PySCF (7 atoms): 530 s on 8 vCPUs (AMD EPYC).", "ωB97X-D3(BJ) relaxation of a complex, its vibrations, and single points in four functionals, in PySCF (7 atoms): 202 s on 8 vCPUs (AMD EPYC).", "CCSD(T) in a triple-zeta basis, and MP2 in that and a quadruple-zeta one, in PySCF (7 atoms): 1,313 s on 16 vCPUs (Intel Xeon).", "CCSD(T) in a triple-zeta basis, and MP2 in that and a quadruple-zeta one, in PySCF, 4 runs (2 to 5 atoms): 11 to 324 s each on 4 vCPUs (AMD EPYC, Intel Xeon)."]}